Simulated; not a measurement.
{"material": "Pnma GeS(001) on P6₃/mmc SrIn₂P₂(0001)", "family": "junctions of semiconductors and insulators", "design": {"substrate": "SrIn2P2", "film": "GeS", "fit": 1}, "method": "One abrupt interface between two stoichiometric slabs in vacuum, at 0 K, with the film strained to the substrate. Indices are on the axes of each space group's standard setting. Each crystal was relaxed beforehand in r²SCAN+rVV10 in VASP. The learned potential PET-MAD ranked its faces and endings, and with D3 chose the arrangement, and but for magnetic metals and some other magnets set the film's thinning and inner displacements and each slab's far face, which DFT holds as they are. r²SCAN+rVV10 in our DFT code (PAW, 480 eV, dipole correction) relaxed up to 6 Å on each side of the interface, and the same atoms of each slab alone, for up to three pairs of endings. The values are those of the pair with the highest work of separation less the cost of its two cuts, which is the potential's less what the bare slabs gain in DFT. Band edges are those of the unstrained bulk crystals in HSE06, plus any spin–orbit shift from r²SCAN in VASP, lined up by the atoms' potentials in each slab's middle, and followed to the interface along any field there.", "check_against_measurements": {"summary": "The valence offsets were compared with published measurements on 103 pairs, whatever face was measured, and the conduction offsets on 40, many of them derived from measured gaps. They were 0.91 and 0.93 eV off (root mean square). Half of the valence offsets were within 0.38 eV, but 19 missed by over 1 eV, and the worst by 3.9 eV. Sorted afterwards, those with a face that is said to be made neutral by a partly filled plane, or with a warning of a field, did no better than predicting no change, and those with a gap of over 6 eV were about 1.2 eV off. The work and the dipole are unchecked. About a fifth of the library was added after this comparison: most of its magnets, ordered alloys and semimetals, every crystal of over 24 atoms, and those with Pr, Nd or a noble gas.", "properties": {"valence offset": {"bar": "missed, with a mean error in a change of 0.92 eV, against a bar of 0.35 and 1.76 for predicting no change", "least_change_taken_as_resolved": "0.95 eV"}, "conduction offset": {"bar": "missed, with a mean error in a change of 0.70 eV, against a bar of 0.35 and 1.42 for predicting no change", "least_change_taken_as_resolved": "0.95 eV"}}}, "warnings": ["Nothing tests how far the two crystals would react in time, or whether this interface could be grown. Other faces, endings or oxygen contents can give very different values."], "caution": "Some of these results are doubtful; see the notes after them.", "substrate": {"formula": "SrIn2P2", "space_group": "P6_3/mmc", "lattice_lengths_A": [4.108, 4.108, 17.88], "face": "(0001)", "cells_in_the_ending": 1, "outer_planes_before_relaxing": "In, P at 1.1 Å", "on_the_relaxed_bare_face": "each element's outermost atom lies at a depth of 0.0 Å for In, 1.6 Å for P and 3.7 Å for Sr", "hse06_gap_eV": 1.0, "r2scan_rvv10_gap_without_spin_orbit_coupling_eV": 0.78, "spin_orbit_coupling_included": true, "bare_ionisation_energy_eV": 4.66, "bare_electron_affinity_eV": 3.66}, "film": {"formula": "GeS", "space_group": "Pnma", "lattice_lengths_A": [10.519, 3.602, 4.409], "face": "(001)", "cells_in_the_ending": 1, "outer_planes_before_relaxing": "Ge, S₂ at 1.6 Å, Ge at 2.2 Å", "on_the_relaxed_bare_face": "each element's outermost atom lies at a depth of 0.0 Å for Ge and 1.3 Å for S", "note": "The lattice lengths are the unstrained crystal's, and the bare levels the strained film's.", "hse06_gap_eV": 1.69, "r2scan_rvv10_gap_without_spin_orbit_coupling_eV": 1.3, "spin_orbit_coupling_included": true, "bare_ionisation_energy_eV": 5.12, "bare_electron_affinity_eV": 3.43}, "fit": "2 cells of GeS(001) on 5 of SrIn₂P₂(0001), with [010] along [1-100], in 73.1 Å² and 155 atoms; the film is strained by −1.2% and −2.4% in the plane and +1.6% along its normal", "values": {"valence_offset_eV": -0.53, "conduction_offset_eV": 0.15, "work_of_separation_J_per_m2": 0.93, "shortest_distance_across_A": 2.53, "interface_dipole_eV": -0.08, "alignment": "straddling (type I), with the lower conduction edge in SrIn₂P₂ and the higher valence edge in SrIn₂P₂"}, "standard_errors": {}, "definitions": {"valence_offset_eV": "The film's valence edge less the substrate's.", "conduction_offset_eV": "The film's conduction edge less the substrate's.", "work_of_separation_J_per_m2": "The energy to part the interface into two relaxed slabs, with the film still strained.", "shortest_distance_across_A": "The shortest distance between an atom of the substrate and one of the film.", "interface_dipole_eV": "How far joining raises the film's levels against the substrate's, from where a common vacuum level puts them."}, "search": ["the learned potential PET-MAD, with D3's dispersion, relaxed 32 placings, and has a work of separation of 0.84 J/m² for this one", "SrIn₂P₂ ends, before relaxing and in one cell of its face, in In, P at 1.1 Å", "GeS ends, before relaxing and in one cell of its face, in Ge, S₂ at 1.6 Å, Ge at 2.2 Å"], "other_endings": [], "bonding": "shortest distance across 2.53 Å (S–In, the film's atom first); contacts within 1.17 times their covalent radii and 0.7 Å of both atoms' shortest: S–In 2.7 per nm² at 2.53–2.79 Å, Ge–In 5.5 per nm² at 2.61–3.03 Å", "structure": {"cell_A": [[0.0, 7.115, 0.0], [-10.269, -3.557, 0.0], [0.0, 0.0, 64.0]], "symbols": "In P Sr P In In P Sr P In In P Sr P In In P Sr P In In P Sr P In In P Sr P In In P Sr P In In P Sr P In In P Sr P In In P Sr P In In P Sr P In In P Sr P In In P Sr P In In P Sr P In In P Sr P In Ge S S Ge Ge S S Ge Ge S S Ge Ge S S Ge Ge S S Ge Ge S S Ge Ge S S Ge Ge S S Ge Ge S S Ge Ge S S Ge Ge S S Ge Ge S S Ge Ge S S Ge Ge S S Ge Ge S S Ge Ge S S Ge Ge S S Ge Ge S S Ge Ge S S Ge Ge S S Ge", "substrate_atoms": 75, "positions_from_the_learned_potential_A": [[-6.16, 1.19, 7.58], [-8.22, 2.37, 8.79], [-8.21, 0.0, 10.72], [-6.16, 1.19, 12.7], [-8.22, 2.37, 13.83], [-8.22, 2.37, 16.61], [-6.16, 1.19, 17.75], [-8.22, -0.0, 19.69], [-8.22, 2.37, 21.64], [-6.16, 1.19, 22.77], [-6.16, 1.19, 25.55], [-8.22, 2.37, 26.69], [-8.18, -0.01, 28.64], [-6.17, 1.26, 30.8], [-8.34, 2.34, 32.04], [-2.05, 1.19, 7.58], [-4.11, 2.37, 8.79], [-4.11, 0.0, 10.72], [-2.05, 1.19, 12.7], [-4.11, 2.37, 13.83], [-4.11, 2.37, 16.61], [-2.05, 1.19, 17.75], [-4.11, -0.0, 19.69], [-4.11, 2.37, 21.64], [-2.05, 1.19, 22.77], [-2.05, 1.19, 25.55], [-4.11, 2.37, 26.69], [-4.15, -0.0, 28.62], [-2.12, 1.21, 30.38], [-4.05, 2.42, 32.03], [-4.11, 4.74, 7.58], [-6.16, -1.18, 8.79], [-6.16, 3.56, 10.72], [-4.11, 4.74, 12.7], [-6.16, -1.19, 13.83], [-6.16, -1.19, 16.61], [-4.11, 4.74, 17.75], [-6.16, 3.56, 19.69], [-6.16, -1.19, 21.64], [-4.11, 4.74, 22.77], [-4.11, 4.74, 25.55], [-6.16, -1.19, 26.69], [-6.17, 3.53, 28.67], [-4.14, 4.71, 30.74], [-6.14, -1.12, 31.73], [-8.22, -2.37, 7.58], [0.0, 2.37, 8.79], [-10.27, -3.56, 10.72], [-8.22, -2.37, 12.7], [0.0, 2.37, 13.83], [0.0, 2.37, 16.61], [-8.22, -2.37, 17.75], [0.0, 0.0, 19.69], [0.0, 2.37, 21.64], [-8.22, -2.37, 22.77], [-8.22, -2.37, 25.55], [0.0, 2.37, 26.69], [-10.25, -3.54, 28.59], [-8.19, -2.41, 30.78], [-0.04, 2.41, 31.52], [-0.0, 4.74, 7.58], [-2.05, 5.93, 8.79], [-2.05, 3.56, 10.72], [0.0, 4.74, 12.7], [-2.05, 5.93, 13.83], [-2.05, 5.93, 16.61], [0.0, 4.74, 17.75], [-2.05, 3.56, 19.69], [-2.05, 5.93, 21.64], [0.0, 4.74, 22.77], [0.0, 4.74, 25.55], [-2.05, 5.93, 26.69], [-2.07, 3.57, 28.58], [-10.22, 1.2, 30.4], [-2.04, 6.0, 31.46], [-7.42, -0.93, 56.42], [-6.42, 4.4, 55.15], [-9.48, 2.63, 55.11], [-3.99, 4.41, 54.61], [-9.1, 0.85, 53.52], [-4.32, -0.93, 53.03], [-1.18, 4.41, 52.88], [-6.69, -0.92, 52.3], [-1.5, 6.19, 51.29], [-6.34, 4.41, 50.71], [-9.44, 2.63, 50.57], [-3.99, 4.42, 50.02], [-9.11, 0.86, 48.96], [-4.3, -0.92, 48.42], [-1.2, 4.41, 48.33], [-6.65, -0.93, 47.78], [-1.52, 6.19, 46.72], [-6.35, 4.4, 46.18], [-9.44, 2.63, 46.09], [-3.99, 4.42, 45.54], [-9.11, 0.86, 44.49], [-4.3, -0.92, 43.94], [-1.2, 4.41, 43.85], [-6.65, -0.93, 43.3], [-1.52, 6.19, 42.24], [-6.35, 4.4, 41.7], [-9.44, 2.63, 41.61], [-3.99, 4.42, 41.06], [-9.11, 0.86, 40.01], [-4.27, -0.92, 39.44], [-1.19, 4.42, 39.35], [-6.58, -0.92, 38.73], [-1.58, 6.18, 37.76], [-6.37, 4.41, 37.14], [-9.46, 2.64, 37.11], [-4.78, 4.5, 35.28], [-8.97, 0.82, 35.62], [-6.18, -0.91, 34.23], [-1.15, 4.42, 34.94], [-0.53, 6.2, 33.57], [-7.42, 2.62, 56.42], [-6.42, 0.85, 55.15], [-9.48, -0.93, 55.11], [-3.99, 0.85, 54.61], [-9.1, -2.71, 53.52], [-4.32, 2.63, 53.03], [-1.18, 0.85, 52.88], [-6.69, 2.63, 52.3], [-1.5, 2.63, 51.29], [-6.34, 0.85, 50.71], [-9.44, -0.93, 50.57], [-3.99, 0.86, 50.02], [-9.11, -2.7, 48.96], [-4.3, 2.64, 48.42], [-1.2, 0.86, 48.33], [-6.65, 2.62, 47.78], [-1.52, 2.63, 46.72], [-6.35, 0.84, 46.18], [-9.44, -0.93, 46.09], [-3.99, 0.86, 45.54], [-9.11, -2.7, 44.49], [-4.3, 2.64, 43.94], [-1.2, 0.86, 43.85], [-6.65, 2.62, 43.3], [-1.52, 2.63, 42.24], [-6.35, 0.84, 41.7], [-9.44, -0.93, 41.61], [-3.99, 0.86, 41.06], [-9.11, -2.7, 40.01], [-4.27, 2.64, 39.44], [-1.2, 0.86, 39.34], [-6.59, 2.64, 38.75], [-1.52, 2.64, 37.75], [-6.36, 0.87, 37.14], [-9.42, -0.93, 37.2], [-4.8, 0.86, 35.25], [-9.07, -2.67, 35.58], [-5.88, 2.71, 34.11], [-1.28, 0.83, 35.0], [-1.67, 2.6, 33.54]], "relaxed_positions_A": [[-6.16, 1.19, 7.58], [-8.22, 2.37, 8.79], [-8.21, 0.0, 10.72], [-6.16, 1.19, 12.7], [-8.22, 2.37, 13.83], [-8.22, 2.37, 16.61], [-6.16, 1.19, 17.75], [-8.22, 0.0, 19.69], [-8.22, 2.37, 21.64], [-6.16, 1.19, 22.77], [-6.16, 1.19, 25.55], [-8.22, 2.37, 26.69], [-8.18, -0.0, 28.65], [-6.12, 1.24, 30.74], [-8.27, 2.32, 32.06], [-2.05, 1.19, 7.58], [-4.11, 2.37, 8.79], [-4.11, 0.0, 10.72], [-2.05, 1.19, 12.7], [-4.11, 2.37, 13.83], [-4.11, 2.37, 16.61], [-2.05, 1.19, 17.75], [-4.11, 0.0, 19.69], [-4.11, 2.37, 21.64], [-2.05, 1.19, 22.77], [-2.05, 1.19, 25.55], [-4.11, 2.37, 26.69], [-4.12, -0.01, 28.6], [-2.09, 1.21, 30.4], [-4.04, 2.41, 31.94], [-4.11, 4.74, 7.58], [-6.16, -1.18, 8.79], [-6.16, 3.56, 10.72], [-4.11, 4.74, 12.7], [-6.16, -1.19, 13.83], [-6.16, -1.19, 16.61], [-4.11, 4.74, 17.75], [-6.16, 3.56, 19.69], [-6.16, -1.19, 21.64], [-4.11, 4.74, 22.77], [-4.11, 4.74, 25.55], [-6.16, -1.19, 26.69], [-6.17, 3.53, 28.67], [-4.12, 4.72, 30.7], [-6.13, -1.13, 31.71], [-8.22, -2.37, 7.58], [0.0, 2.37, 8.79], [-10.27, -3.56, 10.72], [-8.22, -2.37, 12.7], [0.0, 2.37, 13.83], [0.0, 2.37, 16.61], [-8.22, -2.37, 17.75], [0.0, 0.0, 19.69], [0.0, 2.37, 21.64], [-8.22, -2.37, 22.77], [-8.22, -2.37, 25.55], [0.0, 2.37, 26.69], [-10.24, -3.55, 28.61], [-8.17, -2.41, 30.77], [-0.01, 2.4, 31.55], [-0.0, 4.74, 7.58], [-2.05, 5.93, 8.79], [-2.05, 3.56, 10.72], [0.0, 4.74, 12.7], [-2.05, 5.93, 13.83], [-2.05, 5.93, 16.61], [0.0, 4.74, 17.75], [-2.05, 3.56, 19.69], [-2.05, 5.93, 21.64], [0.0, 4.74, 22.77], [0.0, 4.74, 25.55], [-2.05, 5.93, 26.69], [-2.06, 3.57, 28.59], [-10.22, 1.19, 30.44], [-2.03, 5.98, 31.5], [-7.46, -0.92, 56.34], [-6.46, 4.42, 55.07], [-9.51, 2.64, 55.03], [-4.03, 4.42, 54.52], [-9.14, 0.86, 53.44], [-4.36, -0.91, 52.94], [-1.22, 4.42, 52.8], [-6.73, -0.91, 52.22], [-1.54, 6.2, 51.2], [-6.37, 4.42, 50.62], [-9.48, 2.64, 50.48], [-4.03, 4.43, 49.93], [-9.15, 0.87, 48.88], [-4.34, -0.91, 48.33], [-1.24, 4.43, 48.24], [-6.69, -0.92, 47.7], [-1.56, 6.21, 46.63], [-6.38, 4.42, 46.09], [-9.48, 2.64, 46.0], [-4.03, 4.43, 45.45], [-9.15, 0.87, 44.4], [-4.34, -0.91, 43.85], [-1.24, 4.43, 43.76], [-6.69, -0.92, 43.22], [-1.56, 6.21, 42.16], [-6.38, 4.42, 41.61], [-9.48, 2.64, 41.52], [-4.03, 4.43, 40.97], [-9.15, 0.87, 39.92], [-4.32, -0.9, 39.36], [-1.25, 4.44, 39.33], [-6.63, -0.92, 38.67], [-1.65, 6.19, 37.73], [-6.44, 4.41, 37.07], [-9.5, 2.66, 37.09], [-4.74, 4.46, 35.33], [-9.02, 0.81, 35.61], [-6.07, -0.93, 34.23], [-1.19, 4.43, 34.98], [-0.56, 6.24, 33.64], [-7.46, 2.64, 56.34], [-6.46, 0.86, 55.07], [-9.51, -0.92, 55.03], [-4.03, 0.87, 54.52], [-9.14, -2.69, 53.44], [-4.36, 2.65, 52.94], [-1.22, 0.87, 52.8], [-6.73, 2.65, 52.22], [-1.54, 2.65, 51.2], [-6.37, 0.87, 50.62], [-9.48, -0.91, 50.48], [-4.03, 0.88, 49.93], [-9.15, -2.69, 48.88], [-4.34, 2.65, 48.33], [-1.24, 0.87, 48.24], [-6.69, 2.64, 47.7], [-1.56, 2.65, 46.63], [-6.38, 0.86, 46.09], [-9.48, -0.91, 46.0], [-4.03, 0.88, 45.45], [-9.15, -2.69, 44.4], [-4.34, 2.65, 43.85], [-1.24, 0.87, 43.76], [-6.69, 2.64, 43.22], [-1.56, 2.65, 42.16], [-6.38, 0.86, 41.61], [-9.48, -0.91, 41.52], [-4.03, 0.88, 40.97], [-9.15, -2.69, 39.92], [-4.32, 2.65, 39.36], [-1.26, 0.87, 39.3], [-6.64, 2.65, 38.69], [-1.58, 2.66, 37.72], [-6.44, 0.88, 37.07], [-9.46, -0.91, 37.23], [-4.78, 0.86, 35.3], [-9.16, -2.64, 35.56], [-5.79, 2.69, 34.09], [-1.36, 0.88, 35.06], [-1.69, 2.63, 33.57]], "largest_force_eV_per_A": 0.035}, "notes_on_the_results": {"warnings": ["The slab of SrIn₂P₂ carries a field, by which its levels are put 0.26 eV lower at the interface than in its middle. The values are less sure for that.", "Alone, the slab of SrIn₂P₂ has states deep in its gap, as a face that isn't fully reconstructed does. Its bare levels, the dipole and the work may therefore be far from a real surface's, and so may the line-up where the crystals hardly bond.", "The joined cell has next to no gap in r²SCAN, so the offsets depend on how the states there are filled.", "The joined cell has rearranged, moving an atom of S in GeS by 1.9 Å, and another search could end elsewhere."]}, "run_times": ["structure search with the learned potential PET-MAD and D3 (155 atoms): 340 s on 16 vCPUs (AMD EPYC).", "r²SCAN+rVV10 potentials and edges of a bulk crystal in our DFT code, 2 runs (8 to 10 atoms): 6 to 7 s each on 16 vCPUs (Intel Xeon).", "HSE06 band edges of a bulk crystal in our DFT code, 2 runs (8 to 10 atoms): 6 to 7 s each on 16 vCPUs (AMD EPYC).", "r²SCAN+rVV10 relaxation of a slab in our DFT code, 3 runs (75 to 155 atoms): 111 to 728 s each on 16 vCPUs (AMD EPYC).", "r²SCAN+rVV10 single point of a slab in our DFT code, 3 runs (75 to 155 atoms): 43 to 289 s each on 16 vCPUs (AMD EPYC)."]}